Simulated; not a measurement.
{"formula": "Cm2ReO5", "space_group": "I4/m", "property": "magnetic ordering temperature, exchange couplings and magnons", "method": {"name": "r²SCAN fit to collinear orders' energies, with a classical Monte Carlo", "program": "The DFT code and UppASD 6.0.2", "known_error": "Our tests had too few crystals with such spins to give its error."}, "notes": ["The couplings are from the energies of collinear orders, with the relaxed crystal held. 20 runs were made, in cells of up to 32 atoms. The k-meshes have 24 to 45 points.", "The Curie–Weiss temperature is much rougher than an ordering temperature, and can have the wrong sign where couplings compete.", "With the same couplings, quantum spins S would have mean-field and Curie–Weiss temperatures (S + 1)/S times as large as these classical ones.", "The remaining notes are on the crystal's structure and ground state.", "Nearly all the compounds of Cm from which the hull is built are copies of like elements' compounds, so a missing competing phase is likelier than usual.", "The gap in r²SCAN is typically 20 to 30% too narrow, by our tests.", "With spin–orbit coupling a gap in r²SCAN is usually too narrow, so it needn't be nearer the real one than the gap without.", "r²SCAN can choose the wrong magnetic order, or give one to a crystal that really has none."], "caution": "Some of these results are doubtful; see the notes after them.", "values": {"neel_temperature_K": null}, "structure": {"cell": {"a": 8.783, "c": 5.874}, "sites": [["Cm", "8h", 0.1059, 0.3204, 0], ["Re", "4e", 0, 0, 0.3101], ["O", "4d", 0, 0.5, 0.25], ["O", "16i", 0.096, 0.809, 0.2423]], "relaxed_in": "r²SCAN", "starting_structure": "a guess, made by putting other elements into another crystal's structure, with its cell estimated from like compounds, by learned potentials and a fit to DFT's volumes"}, "ground_state": {"method": "r²SCAN", "program": "dft", "energy_above_hull_meV_per_atom": 7, "magnetic_order": "antiferromagnetic"}, "notes_on_the_results": {"notes": ["Because of the f moments of Cm, none of the figures below is given as a value.", "They are fitted to E = −Σ J e·e over pairs of unit vectors, so a positive J favours parallel spins. There are 7 couplings, out to 5.9 Å, which take in those of longer bonds. The fit misses the energies by 0.06 meV per spin, where those energies span 13 meV per spin. The spins are Cm 7.0 μB, by the orders' net moments. Spin–orbit coupling is left out, and the functional describes the f moments of Cm badly, so what follows may be far from the truth.", "The chief couplings in meV, each with the first atom's number of such neighbours and how their spins lie: Cm–Cm −4.73 (1 at 3.66 Å, opposed), −2.08 (4 at 3.92 Å, half opposed), −1.38 (2 at 4.07 Å, opposed), −0.52 (2 at 4.19 Å, half opposed), −0.16 (2 at 5.38 Å, half opposed), −0.10 (2 at 5.87 Å, parallel), −0.66 (1 at 5.93 Å, opposed).", "All of one atom's couplings add up to: Cm +7.95 meV. In such a sum each counts as positive where it favours this order. In the model, parallel spins lie 13 meV per spin above this order, with the structure held.", "In the model this order is stable against every small turn, so no spiral, canting or other order lies lower.", "In a classical Monte Carlo (UppASD) it orders at 13 K, against 31 K in mean field. Couplings that oppose this order cancel 39% of those that favour it. The Monte Carlo's figure is sensitive to errors in that share. The Curie–Weiss temperature is −70 K for these classical spins.", "Magnons, by UppASD's linear spin-wave theory without anisotropy: their band is 2.8 meV wide, and the lowest branch's long waves travel at up to 0.45 km/s. Another branch, with little or no gap, reaches 1.2 km/s, by the same theory in our own scripts. The second is taken as the magnons' speed.", "The remaining notes are on the crystal's structure and ground state.", "The crystal lies 7 meV per atom above another structure of this formula, one built by analogy with a form of Sm₂ReO₅, in space group P4/n."]}, "run_times": {"this_property": ["r²SCAN single point, 6 runs (spin-polarised): from 45 s (16 atoms, 45 k-points) to 2.7 min (32 atoms, 24 k-points) on 4 vCPUs (Intel Xeon), summing to 11 min.", "r²SCAN single point, 14 runs (32 atoms, 24 k-points, spin-polarised): 33 to 73 s each on 16 vCPUs (Intel Xeon), summing to 11 min.", "UppASD, classical Heisenberg Monte Carlo temperature scan with the model's ground state and spin waves (4 spins and 28 couplings per cell, supercells of some thousands of spins): 15 s on 16 vCPUs (Intel Xeon).", "Together these used 3.8 vCPU-hours."]}}